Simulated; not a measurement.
{"property": "nucleation of a metal on a surface: a small cluster, flat against heaped", "metal": "Co", "atoms": 4, "substrate": "monolayer 1T-HfS₂", "series": ["Co clusters on monolayer 1T-HfS₂, by the number of atoms", "Clusters of 4 atoms on monolayer 1T-HfS₂, by the metal", "Clusters of 4 Co atoms, by the substrate"], "slab": "It's one free-standing layer. Its cell has 48 atoms.", "method": "Plane-wave PAW DFT, with a dipole correction, a 2×2 k-mesh and 0.03 eV of Gaussian smearing, from which the energies are extrapolated to none. r²SCAN+rVV10 (cutoff 510 eV) chose the structures. PBEsol (420 eV) and rev-vdW-DF2 (420 eV) relaxed those again wherever they give a value, with no wider search. Each of these has its own lattice constant. HSE06+D3(BJ) (420 eV) gives single points on r²SCAN+rVV10's structures. In the DFT code each final energy had a search for lower electronic states with collinear spins, which doesn't try every magnetic order. There is no spin–orbit, zero-point or thermal term, and no vibrations were calculated. The free atom is in each method's lowest state, which needn't be the real atom's.", "search": "The learned potentials PET-MAD-S v1.6.0 and PET-OMat-S v1.0.0 (with D3) and a third one relaxed 470 random, grown and altered starts, and any that split or came within 4.3 Å of its periodic image was dropped. r²SCAN+rVV10 at 450 eV on a 1×1 k-mesh shifted off Γ began to relax 22 of their low structures, and went on with 8, of which 3 had the full settings. A potential also chose some of the relaxations' steps, but every structure here ends on DFT's own forces (at most 0.06 eV/Å, or 0.08 in the other relaxed methods).", "definitions": "A cluster is heaped if an atom sits on top of others, or stands over 1.2 Å above one and clearly further from the slab, so an upright one counts. Any other is called flat, and can be tilted, puckered or even three-dimensional. Either may be a saddle. One under which a bond of the slab has parted counts apart, as reacted. Reactions, alloying and defects weren't searched for. But for their difference, the energies are of the lower of flat and heaped, and a positive binding is a gain.", "known_errors": "This method missed our own marks against measurements. In r²SCAN+rVV10, dimers' binding on metals had a median error of 47% (0.09 eV; always guessing the measured median gives 34%), too strong in 6 of 14, with the right sign in 10 of 11 changes over 0.1 eV. Lone atoms' binding, nearly all on metals, had a median error of 26% (0.53 eV; always guessing the measured median gives 15%), too strong in 21 of 26, with the right sign in 48 of 62 changes over 0.1 eV. Whether the flat cluster of six is the lower gave the observed wetting in 50 of 59 pairs, and wrongly said 'wets' in 9 and 'does not wet' in 0, while guessing that metals alone are wetted gets 50. No nitride, silica or passivated face was among these. A search of twice the effort from another seed, on 25 random pairs of this sort, ended over 0.1 eV lower for 8 of 129 structures and as much higher for 1 (by at most 1.2 eV, or 11% of that one's binding against free atoms). It found 6 forms that the first hadn't, and missed 3. With a denser mesh (and a metal one layer thicker) or a wider sheet, the binding per atom of 12 clusters of four against free atoms moved by at most 0.09 eV (2%). Heaped less flat moved by at most 0.11 eV (10% of its mean size), but for one case whose new search missed the lowest heap, by 2.0 eV.", "doubts": ["Some of these results are doubtful; see the notes after them."], "note": "Its flat form's atoms differ in height by 1.1 Å, so that form isn't a level layer.", "energies_eV": {"heaped less flat, for the whole cluster (positive if flat is lower)": {"r²SCAN+rVV10": 1.11, "PBEsol": 2.53, "rev-vdW-DF2": 1.96, "HSE06+D3(BJ)": -0.23}, "binding per atom, against lone adatoms": {"r²SCAN+rVV10": -0.08, "PBEsol": -0.08, "rev-vdW-DF2": -0.04, "HSE06+D3(BJ)": -0.16}, "binding of the last atom, against a lone adatom": {"r²SCAN+rVV10": 0.16, "PBEsol": -0.28, "rev-vdW-DF2": -0.19}, "energy per atom over the bulk metal": {"r²SCAN+rVV10": 1.42, "PBEsol": 1.04, "rev-vdW-DF2": 1.22}, "binding per atom, against free atoms": {"r²SCAN+rVV10": 3.47, "PBEsol": 4.78, "rev-vdW-DF2": 3.95, "HSE06+D3(BJ)": 2.42}, "binding against two clusters, of 2 and 2 atoms": {"r²SCAN+rVV10": 0.58, "PBEsol": 0.5, "rev-vdW-DF2": 0.46, "HSE06+D3(BJ)": 0.23}}, "agreement_on_the_sign": {"heaped less flat, for the whole cluster (positive if flat is lower)": "the methods disagree", "binding per atom, against lone adatoms": "too close to tell, as a value is within 0.04 eV of zero"}, "structures_in_r²SCAN+rVV10": {"surface_cell_ang": [[14.53, 0.0], [7.27, 12.59]], "flat": {"shape": "three-dimensional", "raised_atoms": 0, "distances_between_neighbours_ang": [2.3, 2.3, 2.34], "each_atom's_nearest_in_the_slab_ang": ["S 2.14, S 2.19, S 2.19", "S 2.23, S 2.25, S 2.27, S 2.42, Hf 2.54", "S 2.23, S 2.25, S 2.27, S 2.42, Hf 2.54", "S 2.31, S 2.39, S 2.39, Hf 2.54"], "heights_over_the_clean_slab's_highest_atom_but_H_ang": [0.25, -0.28, -0.28, 0.82], "largest_move_of_a_slab_atom_but_H_ang": 0.41, "bader_charge_e": 0.74, "atoms'_Hirshfeld_moments_muB": [0.7, 1.2, 1.2, 1.6], "moment_of_the_cell_muB": 4.0, "highest_filled_and_lowest_empty_level_on_the_mesh_from_the_vacuum_eV": [-5.0, -4.77], "binding_within_the_cluster_lifted_off_and_frozen_eV": 5.64, "binding_of_that_frozen_cluster_to_the_slab_eV": 8.24, "distance_to_its_periodic_image_ang": 10.9, "atoms_from_its_middle_ang": ["Co -1.90 -1.09 0.12", "Co 0.03 2.06 -0.41", "Co 1.80 -1.00 -0.41", "Co 0.07 0.04 0.69"], "nearest_slab_atoms_ang": ["S -3.74 -2.16 -0.12", "S -0.03 -2.24 0.01", "S -1.96 1.09 0.01", "S -0.01 4.27 -0.10", "S 3.69 -2.14 -0.10", "S 2.03 1.17 0.20", "S 0.02 2.11 -2.83", "S 1.84 -1.04 -2.83", "Hf -0.27 -0.16 -1.82", "Hf 3.81 0.07 -1.54", "Hf 1.96 3.26 -1.54", "Hf 1.82 -3.29 -1.60", "Hf -1.94 3.22 -1.61", "Hf -1.87 -3.14 -1.61", "Hf -3.65 -0.05 -1.61", "S -2.01 -1.16 -3.27"]}, "heaped": {"shape": "three-dimensional", "raised_atoms": 1, "distances_between_neighbours_ang": [2.33, 2.36, 2.36, 2.46, 2.46], "each_atom's_nearest_in_the_slab_ang": ["S 2.26, S 2.36", "S 3.19, S 3.63, S 3.63", "S 2.26, S 2.36", "S 2.15, S 2.15, S 2.34"], "heights_over_the_clean_slab's_highest_atom_but_H_ang": [1.14, 2.67, 1.14, 0.43], "largest_move_of_a_slab_atom_but_H_ang": 0.18, "bader_charge_e": 0.97, "atoms'_Hirshfeld_moments_muB": [1.9, 2.3, 1.9, 0.4], "moment_of_the_cell_muB": 6.0, "highest_filled_and_lowest_empty_level_on_the_mesh_from_the_vacuum_eV": [-4.79, -4.36], "binding_within_the_cluster_lifted_off_and_frozen_eV": 6.8, "binding_of_that_frozen_cluster_to_the_slab_eV": 5.97, "distance_to_its_periodic_image_ang": 10.9, "atoms_from_its_middle_ang": ["Co -1.35 1.30 -0.20", "Co 0.17 0.10 1.32", "Co 0.45 -1.81 -0.20", "Co 0.73 0.42 -0.92"], "nearest_slab_atoms_ang": ["S 0.68 2.54 -1.31", "S 2.54 -0.68 -1.31", "S 0.66 -3.79 -1.29", "S -2.95 2.46 -1.29", "S -1.25 -0.72 -1.42", "Hf 0.69 -1.63 -2.89", "Hf -1.06 1.42 -2.89", "Hf 2.46 1.42 -2.81"]}}, "states_in_HSE06+D3(BJ)": {"flat": {"moment_of_the_cell_muB": 4.0, "highest_filled_and_lowest_empty_level_on_the_mesh_from_the_vacuum_eV": [-5.19, -4.52]}, "heaped": {"moment_of_the_cell_muB": 6.0, "highest_filled_and_lowest_empty_level_on_the_mesh_from_the_vacuum_eV": [-4.84, -4.22]}, "clean slab": {"band_edges_from_the_vacuum_on_a_3x3_mesh_through_Gamma_eV": [-7.02, -4.89]}, "D3's_part_of_heaped_less_flat_which_can_jump_with_coordination_eV": 0.16}, "lone_adatom": {"binding_against_the_free_atom_eV": {"r²SCAN+rVV10": 3.54, "PBEsol": 4.85, "rev-vdW-DF2": 3.99, "HSE06+D3(BJ)": 2.59}, "in_r²SCAN+rVV10": {"each_atom's_nearest_in_the_slab_ang": ["S 2.17, S 2.18, S 2.19"], "heights_over_the_clean_slab's_highest_atom_but_H_ang": [0.43], "largest_move_of_a_slab_atom_but_H_ang": 0.07, "bader_charge_e": 0.39, "atoms'_Hirshfeld_moments_muB": [1.3], "moment_of_the_cell_muB": 1.0, "highest_filled_and_lowest_empty_level_on_the_mesh_from_the_vacuum_eV": [-5.41, -4.93]}}, "free_atom's_unpaired_electrons": {"r²SCAN+rVV10": 3.0, "PBEsol": 3.0, "rev-vdW-DF2": 3.0, "HSE06+D3(BJ)": 3.0}, "bulk_metal_cohesive_energy_eV": {"r²SCAN+rVV10": 4.89, "PBEsol": 5.82, "rev-vdW-DF2": 5.17}, "fcc_Co_over_the_hcp_that_is_the_reference_eV": {"r²SCAN+rVV10": -0.04, "PBEsol": 0.02, "rev-vdW-DF2": 0.02}, "clean_slab_in_r²SCAN+rVV10": {"band_edges_from_the_vacuum_on_a_3x3_mesh_through_Gamma_eV": [-6.71, -5.08]}, "other_runs": "Those of the lone adatom, the clean slab and the other references are in this pair's record of two atoms, and each smaller cluster's in its own.", "notes_on_the_results": {"doubts": ["With 2 and 3 Co a reacted structure lies lower in r²SCAN+rVV10, so the intact ones that the energies use are only metastable.", "The program questioned the state or energy of the flat cluster in HSE06+D3(BJ) (lost_charge_order) and the heaped cluster in HSE06+D3(BJ) (dispersion_reference_change)."]}, "run_times": ["relaxations with a learned potential, and not DFT, 5 runs (52 atoms): 1 to 22 s each on one shared H100.", "search for a cluster's structures on the learned potential PET-MAD-S v1.6.0 (52 atoms): 280 s on 8 vCPUs (AMD EPYC).", "search for a cluster's structures on the learned potential PET-OMat-S v1.0.0 (52 atoms): 201 s on 8 vCPUs (AMD EPYC).", "r²SCAN+rVV10 points of a first look at a cluster, in the DFT code, 7 runs (52 atoms): 118 to 442 s each on 8 vCPUs (AMD EPYC, AMD EPYC 9755, Intel Xeon).", "r²SCAN+rVV10 points of a first look at a cluster (first steps chosen on PET-MAD-S v1.6.0, corrected to them), in the DFT code, 8 runs (52 atoms): 115 to 496 s each on 8 vCPUs (AMD EPYC, Intel Xeon).", "r²SCAN+rVV10 points of a first look at a cluster (first steps chosen on PET-OMat-S v1.0.0, corrected to them), in the DFT code, 7 runs (52 atoms): 133 to 548 s each on 8 vCPUs (AMD EPYC, Intel Xeon).", "r²SCAN+rVV10 points that relax a cluster (first steps chosen on PET-OMat-S v1.0.0, corrected to them), in the DFT code, 3 runs (52 atoms): 175 to 784 s each on 8 vCPUs (Intel Xeon).", "r²SCAN+rVV10 points that relax a cluster (first steps chosen on PET-MAD-S v1.6.0, corrected to them), in the DFT code, 4 runs (52 atoms): 251 to 2,238 s each on 8 vCPUs (AMD EPYC, Intel Xeon).", "r²SCAN+rVV10 points that relax a cluster, in the DFT code (52 atoms): 196 s on 8 vCPUs (AMD EPYC).", "r²SCAN+rVV10 points that relax a cluster, with the search for lower states (first steps chosen on PET-OMat-S v1.0.0, corrected to them), in the DFT code, 2 runs (52 atoms): 1,336 to 1,435 s each on 16 vCPUs (AMD EPYC, Intel Xeon).", "r²SCAN+rVV10 points that relax a cluster, with the search for lower states, in the DFT code (52 atoms): 1,100 s on 16 vCPUs (Intel Xeon).", "PBEsol points that relax a cluster, with the search for lower states (first steps chosen on PET-OMat-S v1.0.0, corrected to them), in the DFT code (52 atoms): 318 s on 16 vCPUs (AMD EPYC).", "rev-vdW-DF2 points that relax a cluster, with the search for lower states (first steps chosen on PET-OMat-S v1.0.0, corrected to them), in the DFT code (52 atoms): 804 s on 16 vCPUs (AMD EPYC 9755).", "HSE06+D3(BJ) single point of a cluster on its slab, with the search for lower states, in the DFT code, 2 runs (52 atoms): 2,085 to 3,601 s each on 32 vCPUs (Intel Xeon).", "r²SCAN+rVV10 single points of a cluster lifted off its slab, with the search for lower states, in the DFT code, 2 runs (4 atoms): 657 to 1,427 s each on 8 vCPUs (AMD EPYC 9755).", "PBEsol points that relax a cluster, with the search for lower states, in the DFT code (52 atoms): 551 s on 16 vCPUs (AMD EPYC).", "rev-vdW-DF2 points that relax a cluster, with the search for lower states, in the DFT code (52 atoms): 877 s on 16 vCPUs (Intel Xeon)."]}